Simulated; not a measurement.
{"material": "Fddd TiSi₂(001) on P-1 Fe₃Al₂Si₃(001)", "family": "metals on semiconductors and insulators", "design": {"substrate": "Fe3Al2Si3", "film": "TiSi2", "fit": 1}, "method": "One abrupt interface between two stoichiometric slabs in vacuum, at 0 K, with the film strained to the substrate. Indices are on the axes of each space group's standard setting. Each crystal was relaxed beforehand in r²SCAN+rVV10 in VASP. The learned potential PET-MAD ranked its faces and endings, and with D3 chose the arrangement, and but for magnetic metals and some other magnets set the film's thinning and inner displacements and each slab's far face, which DFT holds as they are. r²SCAN+rVV10 in our DFT code (PAW, 480 eV, dipole correction) relaxed up to 6 Å on each side of the interface, and the same atoms of each slab alone, for up to three pairs of endings. The values are those of the pair with the highest work of separation less the cost of its two cuts, which is the potential's less what the bare slabs gain in DFT. Band edges are those of the unstrained bulk crystals in HSE06, plus any spin–orbit shift from r²SCAN in VASP, lined up by the atoms' potentials in each slab's middle, and followed to the interface along any field there.", "check_against_measurements": {"summary": "The barriers were compared with published measurements on 249 pairs, whatever face was measured and with a pair's two barriers related by its measured gap, and were 0.45 eV off for electrons and 0.53 for holes (root mean square), with the largest misses on wide gaps. Their differences between two substrates under one metal beat predicting none, though for electrons only narrowly without the gaps of over 5 eV, but those between two metals on one substrate didn't: they were 0.44 eV off against 0.38, though 70% of those measured at 0.2 eV or more had the right sign. The works were compared with those of 62 pairs, mostly from liquid drops on ceramics or glass and then raised by 28% (the median by which the solid metals' calculated surface energies exceed their liquids' measured surface tensions), and were 0.76 J/m² too high on average, most of all on nitrides, SiC and diamond, and their differences were worse than predicting none (1.04 against 0.54 J/m²). The dipole is unchecked. Where two metals' barriers were calculated to differ by 0.65 eV or more, the measured difference was typically a third of that, so a ranking of metals is the calculation's, and may not hold in real contacts. The 25 electron barriers that were calculated at 0.6 eV or less, with 1.5 eV or more for holes, were 0.5 eV too low on average. About a fifth of the library was added after this comparison: most of its magnets, ordered alloys and semimetals, every crystal of over 24 atoms, and those with Pr, Nd or a noble gas. Eleven electron barriers with those metals, seven of them Cr's, were then 0.77 eV off, or 0.43 without Cr on BN, which was 2.2 eV too low. Three more were stopped unfinished.", "properties": {"electron barrier": {"bar": "missed, with an error in a change of substrate of 0.63 eV, against a bar of 0.40 and 1.31 for predicting no change", "least_change_taken_as_resolved": "0.65 eV"}, "hole barrier": {"bar": "missed, with an error in a change of substrate of 0.80 eV, against a bar of 0.40 and 1.71 for predicting no change", "least_change_taken_as_resolved": "0.8 eV"}}, "failed": {"a barrier's change between two metals on one substrate": "an error of 0.44 eV, against a bar of 0.40 and 0.38 for predicting no change", "work of separation": "an error in a change of 1.04 J/m², against a bar of 0.45 and 0.54 for predicting no change"}}, "known_limit": "Against measurements of liquid metals on crystals with a gap, this method's works of separation did worse than predicting no change. They are those of ideal, clean faces, and can be many times the measured ones, above all on diamond, SiC and nitrides.", "warnings": ["Nothing tests how far the two crystals would react in time, or whether this interface could be grown. Other faces, endings or oxygen contents can give very different values."], "caution": "Some of these results are doubtful; see the notes after them.", "substrate": {"formula": "Fe3Al2Si3", "space_group": "P-1", "lattice_lengths_A": [4.556, 6.258, 7.379], "face": "(001)", "cells_in_the_ending": 1, "outer_planes_before_relaxing": "Al, Fe at 0.7 Å, Si at 1.1 Å, FeAl at 2.1 Å", "on_the_relaxed_bare_face": "each element's outermost atom lies at a depth of 0.0 Å for Al, 0.5 Å for Fe and 0.9 Å for Si", "hse06_gap_eV": 1.0, "r2scan_rvv10_gap_without_spin_orbit_coupling_eV": 0.41, "spin_orbit_coupling_included": false, "bare_ionisation_energy_eV": 4.72, "bare_electron_affinity_eV": 3.71}, "film": {"formula": "TiSi2", "space_group": "Fddd", "lattice_lengths_A": [4.777, 8.226, 8.508], "face": "(001)", "cells_in_the_ending": 1, "outer_planes_before_relaxing": "TiSi₂, TiSi₂ at 2.1 Å", "on_the_relaxed_bare_face": "each element's outermost atom lies at a depth of 0.0 Å for Ti and 0.0 Å for Si", "note": "The lattice lengths are the unstrained crystal's, and the bare levels the strained film's.", "bare_work_function_eV": 3.82}, "fit": "3 cells of TiSi₂(001) on 2 of Fe₃Al₂Si₃(001), with [1-10] along [100], in 56.0 Å² and 182 atoms; the film is strained by −0.8% and −4.2% in the plane and +1.2% along its normal", "values": {"electron_barrier_eV": 0.77, "hole_barrier_eV": 0.24, "work_of_separation_J_per_m2": 3.86, "shortest_distance_across_A": 2.21, "interface_dipole_eV": -0.66}, "standard_errors": {}, "definitions": {"electron_barrier_eV": "The substrate's conduction edge less the Fermi level.", "hole_barrier_eV": "The Fermi level less the substrate's valence edge.", "work_of_separation_J_per_m2": "The energy to part the interface into two relaxed slabs, with the film still strained.", "shortest_distance_across_A": "The shortest distance between an atom of the substrate and one of the film.", "interface_dipole_eV": "How far joining raises the film's levels against the substrate's, from where a common vacuum level puts them."}, "search": ["the learned potential PET-MAD, with D3's dispersion, relaxed 32 placings, and has a work of separation of 4.31 J/m² for this one", "Fe₃Al₂Si₃ ends, before relaxing and in one cell of its face, in Al, Fe at 0.7 Å, Si at 1.1 Å, FeAl at 2.1 Å", "TiSi₂ ends, before relaxing and in one cell of its face, in TiSi₂, TiSi₂ at 2.1 Å"], "other_endings": [], "bonding": "shortest distance across 2.21 Å (Si–Fe, the film's atom first); contacts within 1.17 times their covalent radii and 0.7 Å of both atoms' shortest: Si–Fe 8.9 per nm² at 2.21–2.77 Å, Si–Si 5.4 per nm² at 2.37–2.53 Å, Si–Al 7.1 per nm² at 2.40–2.53 Å, Ti–Fe 8.9 per nm² at 2.67–3.40 Å, Ti–Si 5.4 per nm² at 2.87–2.98 Å, Ti–Al 8.9 per nm² at 2.89–2.96 Å", "structure": {"cell_A": [[4.556, 0.0, 0.0], [2.244, 12.3, 0.0], [0.0, 0.0, 53.76]], "symbols": "Al Fe Si Fe Al Si Fe Si Si Fe Si Al Fe Si Fe Al Al Fe Si Fe Al Si Fe Si Si Fe Si Al Fe Si Fe Al Al Fe Si Fe Al Si Fe Si Si Fe Si Al Fe Si Fe Al Al Fe Si Fe Al Si Fe Si Si Fe Si Al Fe Si Fe Al Al Fe Si Fe Al Si Fe Si Si Fe Si Al Fe Si Fe Al Al Fe Si Fe Al Si Fe Si Si Fe Si Al Fe Si Fe Al Al Fe Si Fe Al Si Fe Si Si Fe Si Al Fe Si Fe Al Al Fe Si Fe Al Si Fe Si Si Fe Si Al Fe Si Fe Al Ti Si Si Ti Si Si Ti Si Si Ti Si Si Ti Si Si Ti Si Si Ti Si Si Ti Si Si Ti Si Si Ti Si Si Ti Si Si Ti Si Si Ti Si Si Ti Si Si Ti Si Si Ti Si Si Ti Si Si Ti Si Si", "substrate_atoms": 128, "positions_from_the_learned_potential_A": [[0.6, 2.81, 7.31], [2.88, 2.78, 7.8], [3.91, 4.8, 8.13], [1.71, 4.82, 8.87], [3.79, 1.0, 9.0], [1.63, 2.63, 9.67], [3.88, 3.54, 10.15], [5.03, 5.76, 10.41], [2.76, 5.31, 10.91], [0.54, 1.34, 11.27], [2.85, 2.23, 11.75], [5.06, 3.81, 12.22], [2.71, 0.07, 12.5], [0.49, 0.28, 13.31], [1.7, 2.21, 13.69], [2.57, 4.41, 13.74], [3.98, 2.45, 14.42], [4.86, 4.66, 14.47], [2.66, 0.44, 14.85], [0.44, 0.64, 15.66], [1.51, 3.07, 15.93], [3.73, 4.64, 16.44], [1.46, 5.51, 16.9], [3.78, 1.52, 17.26], [1.5, 1.13, 17.7], [2.66, 3.28, 18.06], [4.96, 4.16, 18.51], [2.62, 5.73, 19.03], [4.84, 2.01, 19.3], [2.62, 2.21, 20.11], [3.83, 4.14, 20.49], [1.3, 0.19, 20.54], [1.55, 4.38, 21.21], [3.58, 0.44, 21.26], [4.79, 2.37, 21.65], [2.57, 2.57, 22.46], [3.64, 5.0, 22.73], [2.45, 0.42, 23.24], [4.74, 1.29, 23.69], [1.35, 3.45, 24.06], [3.63, 3.06, 24.5], [4.79, 5.21, 24.86], [2.53, 6.09, 25.31], [1.34, 1.51, 25.82], [2.41, 3.94, 26.1], [4.75, 4.14, 26.91], [1.4, 6.07, 27.29], [3.42, 2.12, 27.34], [0.28, 0.16, 28.01], [1.15, 2.37, 28.06], [2.36, 4.3, 28.44], [4.7, 4.49, 29.26], [2.36, 0.76, 29.54], [4.58, 2.33, 30.05], [2.3, 3.2, 30.49], [3.5, 5.39, 30.84], [1.23, 5.0, 31.25], [3.54, 1.0, 31.68], [1.26, 1.85, 32.15], [3.35, 3.42, 32.68], [4.62, 5.92, 32.85], [2.51, 5.89, 33.67], [4.54, 1.87, 34.03], [1.0, 3.96, 33.78], [4.0, 8.96, 7.31], [1.72, 8.93, 7.8], [2.75, 10.94, 8.13], [5.11, 10.97, 8.87], [2.64, 7.15, 9.0], [5.03, 8.78, 9.67], [2.73, 9.69, 10.15], [3.88, 11.91, 10.41], [6.16, 11.46, 10.91], [3.94, 7.49, 11.27], [1.7, 8.38, 11.75], [3.9, 9.96, 12.22], [1.55, 6.22, 12.5], [3.89, 6.43, 13.31], [5.1, 8.36, 13.69], [5.97, 10.56, 13.74], [2.83, 8.6, 14.42], [3.7, 10.81, 14.47], [1.51, 6.59, 14.85], [3.84, 6.79, 15.66], [4.91, 9.22, 15.93], [2.57, 10.79, 16.44], [4.86, 11.66, 16.9], [2.62, 7.67, 17.26], [4.9, 7.28, 17.7], [6.06, 9.43, 18.06], [3.8, 10.31, 18.51], [6.02, 11.88, 19.03], [3.68, 8.16, 19.3], [6.02, 8.36, 20.11], [2.67, 10.29, 20.49], [4.7, 6.34, 20.54], [4.95, 10.53, 21.21], [2.42, 6.59, 21.26], [3.63, 8.52, 21.65], [5.97, 8.72, 22.46], [2.48, 11.15, 22.73], [1.3, 6.57, 23.24], [3.59, 7.44, 23.69], [4.75, 9.6, 24.06], [2.47, 9.21, 24.5], [3.63, 11.36, 24.86], [5.93, 12.24, 25.31], [4.74, 7.66, 25.82], [5.81, 10.09, 26.1], [3.59, 10.29, 26.91], [4.8, 12.22, 27.29], [2.27, 8.27, 27.34], [3.68, 6.31, 28.01], [4.55, 8.52, 28.06], [5.76, 10.45, 28.44], [3.56, 10.68, 29.29], [5.75, 6.93, 29.51], [3.33, 8.52, 29.93], [5.74, 9.43, 30.49], [2.34, 11.57, 30.86], [4.62, 11.15, 31.39], [2.38, 7.18, 31.61], [4.55, 8.04, 31.88], [2.61, 9.77, 32.69], [3.42, 12.04, 33.08], [5.71, 12.11, 33.69], [3.45, 7.93, 33.97], [5.74, 7.99, 33.91], [3.38, 12.14, 46.45], [3.43, 9.41, 46.34], [5.62, 10.76, 46.35], [2.24, 10.08, 44.2], [4.51, 8.68, 44.24], [4.53, 11.49, 44.24], [4.52, 10.08, 42.12], [2.27, 11.48, 42.09], [2.21, 8.69, 42.09], [5.65, 12.13, 39.93], [3.34, 10.75, 39.97], [5.7, 9.45, 39.96], [3.37, 12.13, 37.83], [3.35, 9.44, 37.82], [5.61, 10.73, 37.78], [2.21, 10.11, 35.53], [4.47, 8.94, 35.74], [4.43, 11.39, 35.56], [3.4, 3.94, 46.45], [3.45, 1.21, 46.34], [1.09, 2.56, 46.35], [2.26, 1.88, 44.2], [4.53, 0.48, 44.24], [4.56, 3.29, 44.24], [4.55, 1.88, 42.12], [2.3, 3.28, 42.09], [2.24, 0.49, 42.09], [1.12, 3.92, 39.94], [3.36, 2.51, 39.98], [1.15, 1.22, 39.96], [3.42, 3.93, 37.92], [3.41, 1.24, 37.79], [1.14, 2.51, 37.8], [2.24, 1.87, 35.43], [4.54, 0.46, 35.75], [4.49, 3.26, 35.81], [5.67, 8.04, 46.45], [1.16, 5.31, 46.34], [3.35, 6.66, 46.35], [4.53, 5.98, 44.2], [2.24, 4.58, 44.24], [2.27, 7.39, 44.24], [2.26, 5.98, 42.12], [4.56, 7.38, 42.09], [4.5, 4.59, 42.09], [3.39, 8.05, 39.96], [5.64, 6.65, 39.99], [3.43, 5.32, 40.01], [5.65, 8.04, 37.87], [1.16, 5.34, 37.87], [3.43, 6.62, 37.9], [4.57, 5.99, 35.65], [2.26, 4.62, 35.85], [2.39, 7.28, 35.89]], "relaxed_positions_A": [[0.6, 2.81, 7.31], [2.88, 2.78, 7.8], [3.91, 4.8, 8.13], [1.71, 4.82, 8.87], [3.79, 1.0, 9.0], [1.63, 2.63, 9.67], [3.88, 3.54, 10.15], [5.03, 5.76, 10.41], [2.76, 5.31, 10.91], [0.54, 1.34, 11.27], [2.85, 2.23, 11.75], [5.06, 3.81, 12.22], [2.71, 0.07, 12.5], [0.49, 0.28, 13.31], [1.7, 2.21, 13.69], [2.57, 4.41, 13.74], [3.98, 2.45, 14.42], [4.86, 4.66, 14.47], [2.66, 0.44, 14.85], [0.44, 0.64, 15.66], [1.51, 3.07, 15.93], [3.73, 4.64, 16.44], [1.46, 5.51, 16.9], [3.78, 1.52, 17.26], [1.5, 1.13, 17.7], [2.66, 3.28, 18.06], [4.96, 4.16, 18.51], [2.62, 5.73, 19.03], [4.84, 2.01, 19.3], [2.62, 2.21, 20.11], [3.83, 4.14, 20.49], [1.3, 0.19, 20.54], [1.55, 4.38, 21.21], [3.58, 0.44, 21.26], [4.79, 2.37, 21.65], [2.57, 2.57, 22.46], [3.64, 5.0, 22.73], [2.45, 0.42, 23.24], [4.74, 1.29, 23.69], [1.35, 3.45, 24.06], [3.63, 3.06, 24.5], [4.79, 5.21, 24.86], [2.53, 6.09, 25.31], [1.34, 1.51, 25.82], [2.41, 3.94, 26.1], [4.75, 4.14, 26.91], [1.4, 6.07, 27.29], [3.42, 2.12, 27.34], [0.28, 0.16, 28.01], [1.15, 2.37, 28.06], [2.36, 4.3, 28.44], [4.7, 4.48, 29.25], [2.37, 0.76, 29.54], [4.59, 2.33, 30.06], [2.32, 3.19, 30.49], [3.49, 5.33, 30.87], [1.23, 4.99, 31.24], [3.54, 0.98, 31.69], [1.26, 1.81, 32.15], [3.32, 3.39, 32.73], [4.61, 5.9, 32.85], [2.5, 5.86, 33.7], [4.53, 1.85, 34.06], [1.01, 3.93, 33.8], [4.0, 8.96, 7.31], [1.72, 8.93, 7.8], [2.75, 10.94, 8.13], [5.11, 10.97, 8.87], [2.64, 7.15, 9.0], [5.03, 8.78, 9.67], [2.73, 9.69, 10.15], [3.88, 11.91, 10.41], [6.16, 11.46, 10.91], [3.94, 7.49, 11.27], [1.7, 8.38, 11.75], [3.9, 9.96, 12.22], [1.55, 6.22, 12.5], [3.89, 6.43, 13.31], [5.1, 8.36, 13.69], [5.97, 10.56, 13.74], [2.83, 8.6, 14.42], [3.7, 10.81, 14.47], [1.51, 6.59, 14.85], [3.84, 6.79, 15.66], [4.91, 9.22, 15.93], [2.57, 10.79, 16.44], [4.86, 11.66, 16.9], [2.62, 7.67, 17.26], [4.9, 7.28, 17.7], [6.06, 9.43, 18.06], [3.8, 10.31, 18.51], [6.02, 11.88, 19.03], [3.68, 8.16, 19.3], [6.02, 8.36, 20.11], [2.67, 10.29, 20.49], [4.7, 6.34, 20.54], [4.95, 10.53, 21.21], [2.42, 6.59, 21.26], [3.63, 8.52, 21.65], [5.97, 8.72, 22.46], [2.48, 11.15, 22.73], [1.3, 6.57, 23.24], [3.59, 7.44, 23.69], [4.75, 9.6, 24.06], [2.47, 9.21, 24.5], [3.63, 11.36, 24.86], [5.93, 12.24, 25.31], [4.74, 7.66, 25.82], [5.81, 10.09, 26.1], [3.59, 10.29, 26.91], [4.8, 12.22, 27.29], [2.27, 8.27, 27.34], [3.68, 6.31, 28.01], [4.55, 8.52, 28.06], [5.76, 10.45, 28.44], [3.56, 10.68, 29.28], [5.76, 6.93, 29.51], [3.34, 8.52, 29.95], [5.74, 9.41, 30.48], [2.34, 11.54, 30.88], [4.62, 11.14, 31.39], [2.38, 7.14, 31.62], [4.55, 8.01, 31.89], [2.62, 9.74, 32.72], [3.41, 12.02, 33.07], [5.7, 12.09, 33.72], [3.43, 7.9, 33.98], [5.71, 7.97, 33.93], [3.38, 12.13, 46.52], [3.43, 9.41, 46.41], [5.62, 10.76, 46.42], [2.24, 10.08, 44.28], [4.5, 8.68, 44.32], [4.53, 11.49, 44.31], [4.52, 10.08, 42.19], [2.27, 11.48, 42.16], [2.21, 8.69, 42.16], [5.65, 12.13, 39.99], [3.35, 10.74, 40.03], [5.69, 9.46, 40.02], [3.38, 12.13, 37.87], [3.35, 9.42, 37.86], [5.6, 10.75, 37.85], [2.19, 10.1, 35.59], [4.45, 8.93, 35.74], [4.41, 11.37, 35.57], [3.4, 3.93, 46.52], [3.45, 1.21, 46.41], [1.09, 2.56, 46.42], [2.26, 1.88, 44.28], [4.53, 0.48, 44.32], [4.55, 3.29, 44.31], [4.54, 1.88, 42.19], [2.29, 3.28, 42.16], [2.23, 0.49, 42.16], [1.11, 3.91, 40.01], [3.36, 2.5, 40.04], [1.15, 1.21, 40.02], [3.42, 3.93, 37.97], [3.41, 1.22, 37.83], [1.13, 2.52, 37.84], [2.25, 1.88, 35.47], [4.57, 0.45, 35.77], [4.48, 3.25, 35.82], [5.67, 8.03, 46.52], [1.16, 5.31, 46.41], [3.35, 6.66, 46.42], [4.53, 5.98, 44.28], [2.24, 4.58, 44.32], [2.26, 7.39, 44.31], [2.25, 5.98, 42.19], [4.56, 7.38, 42.16], [4.5, 4.59, 42.16], [3.39, 8.05, 40.01], [5.65, 6.65, 40.05], [3.41, 5.32, 40.07], [5.64, 8.04, 37.91], [1.14, 5.33, 37.93], [3.42, 6.62, 37.93], [4.57, 5.99, 35.69], [2.25, 4.62, 35.89], [2.37, 7.3, 35.92]], "largest_force_eV_per_A": 0.027}, "notes_on_the_results": {"warnings": ["Alone, the slab of Fe₃Al₂Si₃ has states deep in its gap, as a face that isn't fully reconstructed does. Its bare levels, the dipole and the work may therefore be far from a real surface's, and so may the line-up where the crystals hardly bond.", "The joined cell has rearranged, moving an atom of Al in Fe₃Al₂Si₃ by 2.5 Å, and another search could end elsewhere."]}, "run_times": ["structure search with the learned potential PET-MAD and D3 (182 atoms): 379 s on 16 vCPUs (Intel Xeon).", "r²SCAN+rVV10 potentials and edges of a bulk crystal in our DFT code (16 atoms): 7 s on 16 vCPUs (AMD EPYC).", "HSE06 band edges of a bulk crystal in our DFT code (16 atoms): 9 s on 16 vCPUs (AMD EPYC).", "r²SCAN+rVV10 relaxation of a slab in our DFT code, 3 runs (54 to 182 atoms): 60 to 476 s each on 16 vCPUs (AMD EPYC).", "r²SCAN+rVV10 single point of a slab in our DFT code (182 atoms): 295 s on 60 vCPUs (Intel Xeon).", "r²SCAN+rVV10 single point of a slab in our DFT code, 2 runs (54 to 128 atoms): 61 to 315 s each on 16 vCPUs (AMD EPYC)."]}